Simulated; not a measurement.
{"series": "Adsorption of SiMe3(NMe2) on monoclinic HfO₂(001)", "what_changes": "how the surface is ended", "about": "These values are gathered from the members' own records, and the series may have further members that aren't given here. A pair of members is compared in the methods that have both. The methods disagree on it if two put it in opposite orders, each by more than any stated margin, and it's otherwise too close to tell if one is within that margin. Signs are counted likewise. A percentage is null where the mean size is within the margin. Agreement between methods doesn't show that they're right.", "quantities": [{"quantity": "adsorption energy, in eV", "methods_and_checks": ["Plane-wave PAW DFT, with one adsorbate in a periodic slab's cell. A learned potential proposed the poses, r²SCAN+rVV10 relaxed the best, and the other functionals took its lowest structure, which they relaxed again on metals and left as it was elsewhere, so another form may be lower in them. Each value is for the lowest structure found in which the adsorbate stays whole, counted from the clean slab and the free adsorbate, and is negative for binding. A member that reacted in every start, or in effect in its lowest structure, is missing. Reactions weren't searched for and no barrier was calculated, so a member with no remark on a lower product may be only metastable too. Members can also differ in their cell, as each one's coverage shows, and unlike surfaces in their slab's thickness and in how fully they're ended."], "members": [{"member": "bare monoclinic HfO₂(001)", "note": "0.9 per nm²; N bonded to the surface's Hf at 2.39 Å, with 1 Hf–O bond of the slab opened; counted from a metastable form of the clean slab; its class is unchecked against measurements", "r²SCAN+rVV10": -1.88, "rev-vdW-DF2": -1.47, "RPBE-D3": -1.46, "HSE06-D3": -2.02, "ωB97M-V": -1.93}, {"member": "fluorinated monoclinic HfO₂(001), with 7.6 bridging F per nm²", "note": "0.9 per nm²; N bonded to the surface's Hf at 2.49 Å; counted from a metastable form of the clean slab; its class is unchecked against measurements", "r²SCAN+rVV10": -1.32, "rev-vdW-DF2": -1.05, "RPBE-D3": -1.07, "HSE06-D3": -1.34, "ωB97M-V": -1.42}, {"member": "aminated monoclinic HfO₂(001), with 3.8 bridging NH₂ and 3.8 bridging OH per nm²", "note": "0.9 per nm²; hydrogen-bonded; counted from a metastable form of the clean slab; its class is unchecked against measurements", "r²SCAN+rVV10": -0.72, "rev-vdW-DF2": -0.6, "RPBE-D3": -0.76, "HSE06-D3": -0.86, "ωB97M-V": -0.78}, {"member": "hydroxylated monoclinic HfO₂(001), with 7.6 bridging OH per nm²", "note": "0.9 per nm²; H partly bonded to the surface's Hf at 2.68 Å, hydrogen-bonded; its class is unchecked against measurements", "r²SCAN+rVV10": -0.98, "rev-vdW-DF2": -0.85, "RPBE-D3": -0.92, "HSE06-D3": -1.08, "ωB97M-V": -0.97}], "agreement": {"margin": 0.05, "all methods": {"on_each_member's_sign": {"agree": 4, "disagree": 0}, "on_each_pair's_order": {"agree": 6, "disagree": 0}}, "rev-vdW-DF2 against r²SCAN+rVV10": {"on_each_member's_sign": {"agree": 4, "disagree": 0}, "on_each_pair's_order": {"agree": 6, "disagree": 0}, "mean_difference": 0.232, "mean_absolute_difference_as_percent_of_the_mean_size": 19.0, "mean_absolute_difference_in_changes_between_members_as_percent_of_their_mean_size": 26.4}, "RPBE-D3 against r²SCAN+rVV10": {"on_each_member's_sign": {"agree": 4, "disagree": 0}, "on_each_pair's_order": {"agree": 6, "disagree": 0}, "mean_difference": 0.172, "mean_absolute_difference_as_percent_of_the_mean_size": 15.7, "mean_absolute_difference_in_changes_between_members_as_percent_of_their_mean_size": 41.1}, "HSE06-D3 against r²SCAN+rVV10": {"on_each_member's_sign": {"agree": 4, "disagree": 0}, "on_each_pair's_order": {"agree": 6, "disagree": 0}, "mean_difference": -0.1, "mean_absolute_difference_as_percent_of_the_mean_size": 8.2, "mean_absolute_difference_in_changes_between_members_as_percent_of_their_mean_size": 10.5}, "ωB97M-V against r²SCAN+rVV10": {"on_each_member's_sign": {"agree": 4, "disagree": 0}, "on_each_pair's_order": {"agree": 6, "disagree": 0}, "mean_difference": -0.05, "mean_absolute_difference_as_percent_of_the_mean_size": 4.5, "mean_absolute_difference_in_changes_between_members_as_percent_of_their_mean_size": 8.9}}}]}